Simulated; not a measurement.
{"film": "amorphous In–Ga–Zn oxide (In:Ga:Zn = 10:1:1)", "defect": "one Cl in place of an O", "series": "Cl atoms in place of O in amorphous In–Ga–Zn oxide (In:Ga:Zn = 10:1:1), from site to site", "method": "Plane-wave PAW DFT in our DFT code, at the one k-point (¼, ¼, ¼) and at the film's own fixed lattice. r²SCAN found the structures, with the middle of a smooth cutoff at 330 eV in the searches and then at 540 eV. HSE06, DD-PBE0 and HISS are single points at those structures, at 510 eV. DD-PBE0 has 1/ε∞ = 0.25 of exact exchange, by the film's calculated ε∞, and HISS is a double range-separated hybrid. An even number of electrons was relaxed without spin, and then tested for a lower magnetic state in r²SCAN, but not in the hybrids. \"HSE06, relaxed\" is no single point, but has each structure converged again in HSE06. At each charge DFT relaxed starting structures about the site. Where a first round of those gave a form of the wanted sort, with an even number of electrons, a learned potential proposed more. The lowest form of that sort was taken, which needn't be the lowest in the cell. Where hops were searched, it then settled, step by step, into any lower minimum that it reaches with its charge kept, either over less than 0.2 eV or, if that minimum is no hop away, by a way no higher than its lowest hop. The film wasn't annealed about it. At +1 it's the ion Cl⁻ at the chosen O's site, or within 2.5 Å of it. At −1, r²SCAN searched for a form that traps two further electrons on metals, of which one lies within 4.2 Å of that site or of the ion. Where there is none, or the level (+1/−1) lies over the conduction edge, it's a shallow donor as far as this search shows, and any such trap is at most metastable. Its starts had the ion at or beside its site, so that form and level are for an ion that has had no time to diffuse away. Parting into a neutral vacancy and a distant ion is often lower, and is estimated apart, where both were calculated. That adds the vacancy's formation energy to that of the added ion that is its cell's lowest in r²SCAN, with no interaction or barrier. Charge 0 wasn't searched, since all three traps of one electron that we tested gave it to the band in a larger cell. A hop moves the defect by over 1.5 Å, or changes which anions are bonded to each other. It keeps its charge all the way, and in r²SCAN has a barrier back of at least 0.15 eV. Ways on which the charge leaves for a band weren't aimed at, and don't count. A move of under 2.5 Å counts only if the ion both loses a metal and gains one. Changing places with an O was hardly searched. A hop may only cross the void that it's in, and leaving that can take several times as much, so the lowest doesn't show how mobile it is. Its hops were aimed at places between the film's atoms. Most leave its own site vacant, though an O may move in. Those by way of a second vacancy, which may be far lower, weren't searched. A hop's barrier is r²SCAN's highest saddle over the start, with no zero-point energy or correction for images. Where it has several, those within 0.1 eV of that one were tested too, and some lower ones, as where its prefactor is large. Its rate adds the waiting time over any of them that lengthens the wait by a quarter or more in some method. An untested one may still be the slowest. A rate is along that one way, and counts no time in any minimum but the start. A hop's end may fall further. A single hop may be undone, so these aren't the activation energies of diffusion. Climbing-image nudged elastic bands (NEBs) ran towards the likeliest neighbouring minima. A saddle was sought at each hump, and any that converged was relaxed down both sides, until saddles, or NEBs with no hump, joined the two ends, or a few rounds had run. The lowest hops found are given, with each sort of end in turn. Rates are from harmonic transition-state theory with quantum modes and no thermal expansion, times Skodje and Truhlar's tunnelling factor for a parabolic barrier. A prefactor is one saddle's rate divided by exp(−barrier/kT), so it includes the zero-point energy, which the barrier leaves out. Every method's rate has r²SCAN's prefactor, in which any other mode within 15 cm⁻¹ of zero counts as 15. The modes are the whole cell's, at the lower cutoff. Structures and charges are r²SCAN's. A way that was still unjoined after a few rounds of NEBs was dropped, unless those put it under every joined hop, in which case more were run. In, Ga and Zn count as bonded to O, F or N within 2.65, 2.35 and 2.5 Å, and to Cl within 0.35 more. Two anions are bonded within 2.1 Å, or 2.3 with Cl. A metal's count of O leaves out an added O₂. Its bond to O is broken or made if it passes that length by 0.15 Å on both sides.", "film's_making": "The film is modelled by 7 cubic, periodic and stoichiometric cells of 177 atoms, with no surface and no hydrogen of their own. A learned potential cooled each from a melt, at 30 K/ps from 1,900 to 700 K, at no pressure. Most compositions were cooled more slowly, but those like this one then tend to crystallise. 1 more of this film's cells was dropped for beginning to crystallise. r²SCAN relaxed the cells to zero pressure, though a cube keeps a shear stress of about 1 GPa, and aged them: it put a vacancy (neutral, and +2) or a proton at each O, or a hydride beside each metal atom, relaxed, undid that and relaxed again, and kept any form that was over 0.04 eV lower with no O–O or metal–metal bond. A wider search can still find lower ones. A sputtered or ALD film isn't made so, and its structure may differ.", "known_errors": "At 14 sites of seven such defects in two compositions, r²SCAN's search was repeated with about twice the starts and paths. Two, of F and Cl in an O's place, found lower starts and hadn't ended. Of the others' 14 lowest barriers, eight stayed within 0.05 eV, and six fell, by 3 to 23%, so a lower hop is often missed. Converged again in cells four times as large, in r²SCAN at the lower cutoff, 13 barriers moved by 0.06 eV (root mean square; 4% of their mean), and one of them by about 20%. Another, which moves 26 atoms, didn't converge there. At the same structures, 94 r²SCAN barriers, none of them O₂'s, differed in VASP by 0.05 eV (root mean square; 4% of their mean), and the oxide ion's by 9%. Against the RPA at the same structures, 131 barriers of F, Cl, N₂ and the oxide ion differed by 8% in r²SCAN, 4% in HSE06, 5% in DD-PBE0 and 14% in HISS (root mean squares, over their mean of 1.3 eV). These defects' prefactors weren't tested, and nor was the harmonic approximation.", "lab_check": "We know of no measured barrier or rate that is surely this defect's, so these values are unchecked.", "cell": {"atoms": "In60 Ga6 Zn6 O105", "side_Å": 13.35, "film's_density_g/cm³": 6.57}, "site": "cell 5, site 176 (In2Ga), an O that was chosen at random, apart from its cell's others", "charges": [{"charge": "+1", "start": {"it_is": "a chloride ion", "its_anions": [{"atom": "Cl", "its_metals_(and_how_many_O_each_has)": "In at 2.45 Å (4 O), In at 2.78 Å (5 O)", "Bader_charge_e": -0.66}]}, "search": "18 relaxations at neighbouring places, 17 NEBs and 10 saddles, some of which may be the same", "hops": [{"hop": "Cl changes places with an O", "its_move_Å": 3.63, "its_metals": {"kept": "none", "lost": "In2", "gained": "In3"}, "from_its_site_at_the_start_and_the_end_Å": [0.9, 2.7], "an_O_ends_within_1_Å_of_where_it_was": true, "saddles_on_the_way": 3, "film's_change": {"furthest_move": "Cl by 3.63 Å", "move_over_0.5_Å": "1 Cl, 6 O and 2 In", "bonds_broken": "12 In–O and 1 Zn–O", "bonds_made": "9 In–O"}, "saddle": {"its_unstable_mode_moves_most": "In", "its_anions": [{"atom": "Cl", "its_metals_(and_how_many_O_each_has)": "In at 2.53 Å (5 O), In at 2.60 Å (5 O), In at 2.72 Å (5 O)", "Bader_charge_e": -0.65}], "moving_O's_metals": "In at 2.05 Å (6 O), In at 2.09 Å (5 O), In at 2.45 Å (6 O), In at 2.46 Å (5 O)", "atoms_within_3.5_Å_of_the_moving_O_xyz": "O 0.00 0.00 0.00; In -0.42 1.82 0.84; In -1.14 0.04 -1.75; In -1.54 -1.56 1.10; In 1.08 -2.15 -0.52; O -1.01 -2.09 -0.96; O 0.45 -2.14 1.56; O -1.30 0.21 2.36; O -1.97 1.82 -1.04; Cl 1.18 -0.75 -2.62; O 0.50 3.03 -0.82", "imaginary_wavenumber_cm⁻¹": 61}, "end": {"it_is": "a chloride ion", "its_anions": [{"atom": "Cl", "its_metals_(and_how_many_O_each_has)": "In at 2.71 Å (5 O), In at 2.92 Å (5 O), In at 2.93 Å (5 O)", "Bader_charge_e": -0.7}]}, "end_over_the_start_eV": {"r²SCAN": 0.56, "HSE06": 0.55, "DD-PBE0": 0.56, "HISS": 0.56}, "barrier_eV": {"r²SCAN": 2.5, "HSE06": 2.48, "DD-PBE0": 2.48, "HISS": 2.48, "HSE06, relaxed": 2.5}, "barrier's_range_across_methods": {"eV": 0.02, "percent_of_their_mean": 1}, "zero-point_change_eV": 0.03, "rates": {"100 °C": {"prefactor_THz": 0.76, "log10_of_the_rate_per_second": {"r²SCAN": -21.9, "HSE06": -21.6, "DD-PBE0": -21.6, "HISS": -21.7, "HSE06, relaxed": -21.9}, "range_in_decades": 0.3}, "250 °C": {"prefactor_THz": 0.88, "log10_of_the_rate_per_second": {"r²SCAN": -12.2, "HSE06": -12.0, "DD-PBE0": -11.9, "HISS": -12.0, "HSE06, relaxed": -12.2}, "range_in_decades": 0.2}, "400 °C": {"prefactor_THz": 0.93, "log10_of_the_rate_per_second": {"r²SCAN": -6.8, "HSE06": -6.6, "DD-PBE0": -6.6, "HISS": -6.6, "HSE06, relaxed": -6.8}, "range_in_decades": 0.2}}, "notes": ["At the end, relaxing in HSE06 led to another structure, with a move of 1.2 Å, so that has no value."]}], "barriers_of_the_other_hops_that_were_found,_in_r²SCAN_at_the_lower_cutoff_eV": [2.91, 3.09]}], "note_on_the_runs": "A run of rough relaxations has up to four, with the time of all and the steps of the longest.", "run_times": ["rough r²SCAN relaxations of a search, in our DFT code, 5 runs (177 atoms): 617 to 2,269 s each on 4 vCPUs (AMD EPYC, Intel Xeon).", "rough r²SCAN bands, with their saddles and descents, in our DFT code, 17 runs (177 atoms): 274 to 10,646 s each on 4 vCPUs (AMD EPYC, AMD EPYC 9755, Intel Xeon).", "r²SCAN saddle search and single point, in our DFT code (177 atoms): 842 s on 8 vCPUs (Intel Xeon).", "single points in HSE06, DD-PBE0, HISS, with the search for lower states, in our DFT code, 2 runs (177 atoms): 41 to 42 s each on one H100.", "HSE06 saddle search and single point, in our DFT code (177 atoms): 33 s on one H100.", "r²SCAN relaxation and single point, in our DFT code (177 atoms): 426 s on 8 vCPUs (Intel Xeon).", "HSE06 relaxation and single point, in our DFT code (177 atoms): 39 s on one H100.", "the whole cell's rough r²SCAN force constants, by finite differences, in our DFT code, 2 runs (177 atoms): 234 to 271 s each on one H100."]}